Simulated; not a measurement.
{"material": "P2/c YTaO₄(001) on P-3m1 GeSb₄Te₇(0001)", "family": "junctions of semiconductors and insulators", "design": {"substrate": "GeSb4Te7", "film": "YTaO4", "fit": 1}, "method": "Our DFT code. r²SCAN+rVV10 with PAW at 480 eV and a dipole correction, on two stoichiometric slabs that meet at one interface, in vacuum. A metal's slab is about 12 Å thick, and another's about 18 to 22 Å, or less in the densest crystals. The learned potential PET-MAD, with D3, thins the strained film, relaxes each slab's far face, and searches the placings of a few stored endings. It moves a magnetic metal, and some other magnets, only as a whole, and those thin as a usual metal does. For up to three pairs of endings, DFT then relaxes up to 6 Å on each side of the interface, with the rest of the film rigid, and the same atoms of each slab alone. The values are those of the pair with the highest work of separation less the cost of its two cuts, which is the potential's less what the bare slabs gain in DFT. Band edges are the unstrained bulk crystals' in HSE06, plus spin–orbit shifts from r²SCAN in VASP where an element is as heavy as Cu (in a magnet, only with Se, Br, Te or I). They are lined up by the atoms' potentials in each slab's middle, and followed to the interface along any field there. Where a metal's carriers enter r²SCAN's own bands, they are read just behind the relaxed atoms. The crystals were relaxed once beforehand in VASP's r²SCAN+rVV10, and PET-MAD ranked their faces.", "check_against_measurements": {"summary": "The valence offsets were compared with published measurements on 103 pairs, whatever face was measured, and the conduction offsets on 40, many of them derived from measured gaps. They were 0.91 and 0.93 eV off (root mean square). Half of the valence offsets were within 0.38 eV, but 19 missed by over 1 eV, and the worst by 3.9 eV. Sorted afterwards, those with a face that is said to be made neutral by a partly filled plane, or with a warning of a field, did no better than predicting no change, and those with a gap of over 6 eV were about 1.2 eV off. The work and the dipole are unchecked. About a fifth of the library was added after this comparison: most of its magnets, ordered alloys and semimetals, every crystal of over 24 atoms, and those with Pr, Nd or a noble gas.", "properties": {"valence offset": {"bar": "missed, with a mean error in a change of 0.92 eV, against a bar of 0.35 and 1.76 for predicting no change", "least_change_taken_as_resolved": "0.95 eV"}, "conduction offset": {"bar": "missed, with a mean error in a change of 0.70 eV, against a bar of 0.35 and 1.42 for predicting no change", "least_change_taken_as_resolved": "0.95 eV"}}}, "no_result": "The band edges of bulk GeSb₄Te₇ couldn't be calculated, so no DFT was run on the interface. The electrons did not reach self-consistency.", "run_times": ["r²SCAN+rVV10 potentials and edges of a bulk crystal in our DFT code, 2 runs (12 atoms): 4 to 17 s each on 16 vCPUs (AMD EPYC).", "HSE06 band edges of a bulk crystal in our DFT code, 2 runs (12 atoms): 12 to 36 s each on 16 vCPUs (AMD EPYC).", "structure search with the learned potential PET-MAD and D3 (252 atoms): 745 s on 16 vCPUs (AMD EPYC)."]}